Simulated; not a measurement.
{"material": "Pnma PtSi(101) on C2/c SrAl₄O₇(110)", "family": "metals on semiconductors and insulators", "design": {"substrate": "SrAl4O7", "film": "PtSi", "fit": 1}, "method": "One abrupt interface between two stoichiometric slabs in vacuum, at 0 K, with the film strained to the substrate. Indices are on the axes of each space group's standard setting. Each crystal was relaxed beforehand in r²SCAN+rVV10 in VASP. The learned potential PET-MAD ranked its faces and endings, and with D3 chose the arrangement, and but for magnetic metals and some other magnets set the film's thinning and inner displacements and each slab's far face, which DFT holds as they are. r²SCAN+rVV10 in our DFT code (PAW, 480 eV, dipole correction) relaxed up to 6 Å on each side of the interface, and the same atoms of each slab alone, for up to three pairs of endings. The values are those of the pair with the highest work of separation less the cost of its two cuts, which is the potential's less what the bare slabs gain in DFT. Band edges are those of the unstrained bulk crystals in HSE06, plus any spin–orbit shift from r²SCAN in VASP, lined up by the atoms' potentials in each slab's middle, and followed to the interface along any field there.", "check_against_measurements": {"summary": "The barriers were compared with published measurements on 249 pairs, whatever face was measured and with a pair's two barriers related by its measured gap, and were 0.45 eV off for electrons and 0.53 for holes (root mean square), with the largest misses on wide gaps. Their differences between two substrates under one metal beat predicting none, though for electrons only narrowly without the gaps of over 5 eV, but those between two metals on one substrate didn't: they were 0.44 eV off against 0.38, though 70% of those measured at 0.2 eV or more had the right sign. The works were compared with those of 62 pairs, mostly from liquid drops on ceramics or glass and then raised by 28% (the median by which the solid metals' calculated surface energies exceed their liquids' measured surface tensions), and were 0.76 J/m² too high on average, most of all on nitrides, SiC and diamond, and their differences were worse than predicting none (1.04 against 0.54 J/m²). The dipole is unchecked. Where two metals' barriers were calculated to differ by 0.65 eV or more, the measured difference was typically a third of that, so a ranking of metals is the calculation's, and may not hold in real contacts. The 25 electron barriers that were calculated at 0.6 eV or less, with 1.5 eV or more for holes, were 0.5 eV too low on average. About a fifth of the library was added after this comparison: most of its magnets, ordered alloys and semimetals, every crystal of over 24 atoms, and those with Pr, Nd or a noble gas. Eleven electron barriers with those metals, seven of them Cr's, were then 0.77 eV off, or 0.43 without Cr on BN, which was 2.2 eV too low. Three more were stopped unfinished.", "properties": {"electron barrier": {"bar": "missed, with an error in a change of substrate of 0.63 eV, against a bar of 0.40 and 1.31 for predicting no change", "least_change_taken_as_resolved": "0.65 eV"}, "hole barrier": {"bar": "missed, with an error in a change of substrate of 0.80 eV, against a bar of 0.40 and 1.71 for predicting no change", "least_change_taken_as_resolved": "0.8 eV"}}, "failed": {"a barrier's change between two metals on one substrate": "an error of 0.44 eV, against a bar of 0.40 and 0.38 for predicting no change", "work of separation": "an error in a change of 1.04 J/m², against a bar of 0.45 and 0.54 for predicting no change"}}, "known_limit": "Against measurements of liquid metals on crystals with a gap, this method's works of separation did worse than predicting no change. They are those of ideal, clean faces, and can be many times the measured ones, above all on diamond, SiC and nitrides.", "warnings": ["Nothing tests how far the two crystals would react in time, or whether this interface could be grown. Other faces, endings or oxygen contents can give very different values."], "substrate": {"formula": "SrAl4O7", "space_group": "C2/c", "lattice_lengths_A": [13.008, 9.011, 5.534], "face": "(110)", "cells_in_the_ending": 1, "outer_planes_before_relaxing": "AlO, O₂ at 0.5 Å, Sr at 0.8 Å, AlO at 1.3 Å", "on_the_relaxed_bare_face": "each element's outermost atom lies at a depth of 0.0 Å for O, 0.5 Å for Al and 0.8 Å for Sr", "hse06_gap_eV": 5.59, "r2scan_rvv10_gap_without_spin_orbit_coupling_eV": 4.42, "spin_orbit_coupling_included": true, "bare_ionisation_energy_eV": 6.87, "bare_electron_affinity_eV": 1.28}, "film": {"formula": "PtSi", "space_group": "Pnma", "lattice_lengths_A": [5.611, 3.606, 5.932], "face": "(101)", "cells_in_the_ending": 1, "outer_planes_before_relaxing": "Pt₂Si, Si at 0.9 Å, Si at 1.7 Å, Pt₂Si at 2.5 Å", "on_the_relaxed_bare_face": "each element's outermost atom lies at a depth of 0.0 Å for Si and 0.5 Å for Pt", "note": "The lattice lengths are the unstrained crystal's, and the bare levels the strained film's.", "bare_work_function_eV": 5.07}, "fit": "3 cells of PtSi(101) on 2 of SrAl₄O₇(110), with [1-1-1] along [1-12], in 85.3 Å² and 216 atoms; the film is strained by +1.6% and −5.0% in the plane and +1.7% along its normal", "values": {"electron_barrier_eV": 2.57, "hole_barrier_eV": 3.02, "work_of_separation_J_per_m2": 1.54, "shortest_distance_across_A": 1.67, "interface_dipole_eV": 1.22}, "standard_errors": {}, "definitions": {"electron_barrier_eV": "The substrate's conduction edge less the Fermi level.", "hole_barrier_eV": "The Fermi level less the substrate's valence edge.", "work_of_separation_J_per_m2": "The energy to part the interface into two relaxed slabs, with the film still strained.", "shortest_distance_across_A": "The shortest distance between an atom of the substrate and one of the film.", "interface_dipole_eV": "How far joining raises the film's levels against the substrate's, from where a common vacuum level puts them."}, "search": ["the learned potential PET-MAD, with D3's dispersion, relaxed 32 placings, and has a work of separation of 1.53 J/m² for this one", "SrAl₄O₇ ends, before relaxing and in one cell of its face, in AlO, O₂ at 0.5 Å, Sr at 0.8 Å, AlO at 1.3 Å", "PtSi ends, before relaxing and in one cell of its face, in Pt₂Si, Si at 0.9 Å, Si at 1.7 Å, Pt₂Si at 2.5 Å"], "other_endings": [], "bonding": "shortest distance across 1.67 Å (Si–O, the film's atom first); contacts within 1.17 times their covalent radii and 0.7 Å of both atoms' shortest: Si–O 2.3 per nm² at 1.67–1.79 Å, Pt–O 1.2 per nm² at 2.28 Å, Pt–Al 2.3 per nm² at 2.52–2.53 Å, Pt–Sr 2.3 per nm² at 3.29–3.31 Å", "structure": {"cell_A": [[3.733, 7.704, 0.0], [-7.335, 7.704, 0.0], [0.0, 0.0, 48.0]], "symbols": "O Al O O Sr O Al Al O O Al O O Al O O Al Al O Sr O O Al O O Al O O Sr O Al Al O O Al O O Al O O Al Al O Sr O O Al O O Al O O Sr O Al Al O O Al O O Al O O Al Al O Sr O O Al O O Al O O Sr O Al Al O O Al O O Al O O Al Al O Sr O O Al O O Al O O Sr O Al Al O O Al O O Al O O Al Al O Sr O O Al O O Al O O Sr O Al Al O O Al O O Al O O Al Al O Sr O O Al O Pt Pt Si Si Si Si Pt Pt Pt Pt Si Si Si Si Pt Pt Pt Pt Si Si Si Si Pt Pt Pt Pt Si Si Si Si Pt Pt Pt Pt Si Si Si Si Pt Pt Pt Pt Si Si Si Si Pt Pt Pt Pt Si Si Si Si Pt Pt Pt Pt Si Si Si Si Pt Pt Pt Pt Si Si Si Si Pt Pt", "substrate_atoms": 144, "positions_from_the_learned_potential_A": [[-4.32, 13.74, 7.17], [-1.08, 5.31, 7.62], [-4.93, 9.68, 7.69], [0.19, 6.39, 7.83], [-6.88, 8.52, 7.94], [-2.83, 11.54, 8.5], [1.8, 6.12, 8.44], [-4.47, 10.73, 8.92], [1.73, 4.46, 9.19], [2.42, 7.38, 9.45], [0.19, 3.79, 9.85], [0.52, 2.11, 10.12], [-4.03, 10.1, 10.51], [-3.67, 8.4, 10.73], [-0.35, 4.8, 11.12], [-5.25, 7.73, 11.28], [-6.43, 9.02, 11.62], [0.19, 6.13, 12.08], [-2.49, 8.3, 12.09], [-4.02, 11.57, 12.56], [1.76, 5.87, 12.8], [-5.89, 9.94, 12.97], [2.96, 7.03, 13.35], [-1.0, 6.28, 13.36], [-0.67, 3.46, 14.53], [0.91, 2.7, 14.54], [2.42, 7.5, 14.93], [-5.24, 11.57, 15.1], [0.55, 5.87, 15.34], [-6.52, 9.14, 15.8], [-3.66, 11.32, 15.82], [-2.58, 8.42, 16.28], [-3.75, 9.73, 16.62], [-3.12, 12.67, 16.76], [-5.34, 9.05, 17.15], [0.55, 7.37, 17.42], [3.32, 7.64, 17.79], [-3.66, 13.66, 18.06], [-5.89, 10.04, 18.45], [2.08, 5.28, 18.59], [0.91, 6.58, 18.93], [-5.34, 11.39, 19.39], [-0.68, 5.87, 19.4], [-2.22, 9.14, 19.87], [-3.77, 11.14, 20.1], [1.45, 7.5, 20.28], [-0.78, 4.6, 20.66], [0.8, 3.84, 20.67], [-6.2, 8.73, 21.84], [-4.63, 7.97, 21.85], [-3.12, 12.77, 22.24], [-3.43, 9.14, 22.41], [-4.99, 11.14, 22.65], [0.83, 6.72, 23.14], [-0.06, 1.19, 23.13], [-0.75, 5.98, 23.59], [-3.73, 15.01, 23.98], [0.44, 2.55, 24.07], [2.0, 6.64, 24.52], [2.32, 4.92, 24.71], [-0.4, 5.24, 25.15], [-0.01, 3.54, 25.39], [1.47, 7.73, 25.77], [-3.43, 10.58, 26.12], [-4.61, 11.98, 26.31], [-3.42, 8.9, 26.79], [1.18, 3.4, 26.72], [-0.27, 6.73, 27.23], [-0.1, 1.05, 27.44], [-4.31, 13.19, 27.45], [-6.23, 9.88, 27.98], [-4.8, 8.72, 27.94], [-2.52, 6.04, 7.17], [-2.88, 13.02, 7.62], [0.61, 9.68, 7.69], [-5.34, 6.39, 7.83], [-1.35, 8.52, 7.94], [-1.03, 3.84, 8.5], [-3.74, 6.12, 8.44], [-2.67, 3.03, 8.92], [-3.8, 4.46, 9.19], [-3.11, 7.38, 9.45], [-1.61, 11.49, 9.85], [-1.28, 9.82, 10.12], [-2.23, 2.39, 10.51], [1.87, 8.4, 10.73], [-2.15, 12.51, 11.12], [0.28, 7.73, 11.28], [-0.9, 9.02, 11.62], [-5.34, 6.13, 12.08], [3.05, 8.3, 12.09], [-2.22, 3.87, 12.56], [-3.77, 5.87, 12.8], [-0.35, 9.94, 12.97], [-2.58, 7.03, 13.35], [-2.8, 13.98, 13.36], [-2.47, 11.16, 14.53], [-0.89, 10.41, 14.54], [-3.12, 7.5, 14.93], [-3.43, 3.87, 15.1], [-4.99, 5.87, 15.34], [-0.99, 9.14, 15.8], [-1.86, 3.62, 15.82], [2.96, 8.42, 16.28], [1.78, 9.73, 16.62], [-1.32, 4.96, 16.76], [0.19, 9.05, 17.15], [-4.99, 7.37, 17.42], [-2.22, 7.64, 17.79], [-1.86, 5.96, 18.06], [-0.35, 10.04, 18.45], [-3.45, 5.28, 18.59], [-4.63, 6.58, 18.93], [0.19, 11.39, 19.39], [-2.48, 13.57, 19.4], [-0.42, 1.43, 19.87], [-1.97, 3.44, 20.1], [-4.09, 7.5, 20.28], [-2.58, 12.3, 20.66], [-1.0, 11.55, 20.67], [-0.67, 8.73, 21.84], [0.91, 7.97, 21.85], [-1.32, 5.07, 22.24], [2.1, 9.14, 22.41], [-3.18, 3.44, 22.65], [-4.71, 6.72, 23.12], [-1.86, 8.88, 23.11], [-2.57, 13.69, 23.57], [-1.92, 7.29, 23.9], [-1.36, 10.22, 24.08], [-3.49, 6.64, 24.43], [-3.14, 4.95, 24.68], [-2.21, 12.86, 25.06], [-1.88, 11.19, 25.39], [-3.95, 7.63, 25.75], [-1.59, 2.94, 26.06], [-2.82, 4.23, 26.22], [2.05, 9.01, 26.8], [-0.62, 11.13, 26.66], [-6.11, 6.67, 26.99], [-1.85, 8.77, 27.57], [-2.47, 5.34, 27.54], [-0.73, 10.05, 28.09], [0.83, 9.15, 28.09], [-6.17, 7.19, 40.73], [-4.34, 11.01, 40.66], [-3.79, 7.0, 40.83], [-2.51, 12.47, 40.11], [1.95, 4.78, 39.18], [-5.47, 7.72, 38.58], [-3.6, 13.92, 38.26], [-3.11, 7.49, 38.23], [1.84, 4.77, 36.71], [-4.97, 6.07, 36.65], [-3.07, 12.26, 36.48], [-3.13, 7.51, 35.82], [-5.97, 7.55, 35.03], [2.58, 5.37, 34.36], [-4.11, 9.01, 34.2], [-2.35, 12.87, 34.16], [-5.98, 7.59, 32.68], [-4.1, 11.46, 32.55], [-3.6, 7.32, 32.25], [-2.25, 12.87, 31.63], [2.19, 5.29, 30.63], [-4.88, 8.19, 29.65], [-3.16, 14.45, 30.16], [-2.61, 7.64, 30.13], [-1.28, 2.06, 40.73], [0.55, 5.88, 40.66], [-6.24, 9.57, 40.83], [2.38, 7.33, 40.11], [-0.49, 7.35, 39.18], [-0.58, 2.59, 38.58], [1.29, 8.79, 38.26], [-5.56, 10.06, 38.23], [-0.61, 7.34, 36.71], [-0.08, 0.93, 36.65], [1.82, 7.12, 36.48], [-5.58, 10.08, 35.82], [-1.08, 2.41, 35.03], [0.16, 7.92, 34.38], [0.76, 3.85, 34.17], [2.58, 7.74, 34.14], [-1.1, 2.44, 32.59], [0.81, 6.25, 32.58], [-5.99, 9.91, 32.35], [2.63, 7.72, 31.65], [-0.2, 7.8, 30.93], [-0.34, 3.2, 30.23], [1.57, 9.29, 30.19], [-5.27, 10.57, 30.21], [-3.73, 4.62, 40.73], [-1.9, 8.45, 40.66], [-1.35, 4.43, 40.83], [-0.06, 9.9, 40.11], [-2.94, 9.92, 39.18], [-3.03, 5.15, 38.58], [-1.15, 11.36, 38.26], [-0.67, 4.92, 38.23], [-3.06, 9.9, 36.71], [-2.52, 3.5, 36.65], [-0.62, 9.69, 36.48], [-0.69, 4.94, 35.82], [-3.52, 4.98, 35.03], [-2.28, 10.51, 34.37], [-1.68, 6.44, 34.18], [0.15, 10.27, 34.15], [-3.61, 4.99, 32.66], [-1.76, 8.89, 32.55], [-1.19, 4.81, 32.36], [0.08, 10.36, 31.7], [-2.78, 10.27, 30.67], [-2.76, 5.35, 29.18], [-0.85, 11.69, 30.04], [-0.59, 5.55, 30.21]], "relaxed_positions_A": [[-4.32, 13.74, 7.17], [-1.08, 5.31, 7.62], [-4.93, 9.68, 7.69], [0.19, 6.39, 7.83], [-6.88, 8.52, 7.94], [-2.83, 11.54, 8.5], [1.8, 6.12, 8.44], [-4.47, 10.73, 8.92], [1.73, 4.46, 9.19], [2.42, 7.38, 9.45], [0.19, 3.79, 9.85], [0.52, 2.11, 10.12], [-4.03, 10.1, 10.51], [-3.67, 8.4, 10.73], [-0.35, 4.8, 11.12], [-5.25, 7.73, 11.28], [-6.43, 9.02, 11.62], [0.19, 6.13, 12.08], [-2.49, 8.3, 12.09], [-4.02, 11.57, 12.56], [1.76, 5.87, 12.8], [-5.89, 9.94, 12.97], [2.96, 7.03, 13.35], [-1.0, 6.28, 13.36], [-0.67, 3.46, 14.53], [0.91, 2.7, 14.54], [2.42, 7.5, 14.93], [-5.24, 11.57, 15.1], [0.55, 5.87, 15.34], [-6.52, 9.14, 15.8], [-3.66, 11.32, 15.82], [-2.58, 8.42, 16.28], [-3.75, 9.73, 16.62], [-3.12, 12.67, 16.76], [-5.34, 9.05, 17.15], [0.55, 7.37, 17.42], [3.32, 7.64, 17.79], [-3.66, 13.66, 18.06], [-5.89, 10.04, 18.45], [2.08, 5.28, 18.59], [0.91, 6.58, 18.93], [-5.34, 11.39, 19.39], [-0.68, 5.87, 19.4], [-2.22, 9.14, 19.87], [-3.77, 11.14, 20.1], [1.45, 7.5, 20.28], [-0.78, 4.6, 20.66], [0.8, 3.84, 20.67], [-6.2, 8.73, 21.84], [-4.63, 7.97, 21.85], [-3.12, 12.77, 22.24], [-3.43, 9.14, 22.41], [-4.99, 11.14, 22.65], [0.84, 6.71, 23.13], [-0.06, 1.19, 23.13], [-0.75, 5.98, 23.59], [-3.72, 15.0, 23.97], [0.44, 2.55, 24.07], [2.0, 6.64, 24.51], [2.34, 4.92, 24.7], [-0.39, 5.25, 25.15], [-0.01, 3.56, 25.4], [1.45, 7.74, 25.74], [-3.43, 10.6, 26.12], [-4.61, 12.0, 26.31], [-3.42, 8.91, 26.79], [1.19, 3.41, 26.71], [-0.31, 6.78, 27.19], [-0.1, 1.08, 27.42], [-4.3, 13.23, 27.43], [-6.24, 9.89, 27.97], [-4.8, 8.74, 27.94], [-2.52, 6.04, 7.17], [-2.88, 13.02, 7.62], [0.61, 9.68, 7.69], [-5.34, 6.39, 7.83], [-1.35, 8.52, 7.94], [-1.03, 3.84, 8.5], [-3.74, 6.12, 8.44], [-2.67, 3.03, 8.92], [-3.8, 4.46, 9.19], [-3.11, 7.38, 9.45], [-1.61, 11.49, 9.85], [-1.28, 9.82, 10.12], [-2.23, 2.39, 10.51], [1.87, 8.4, 10.73], [-2.15, 12.51, 11.12], [0.28, 7.73, 11.28], [-0.9, 9.02, 11.62], [-5.34, 6.13, 12.08], [3.05, 8.3, 12.09], [-2.22, 3.87, 12.56], [-3.77, 5.87, 12.8], [-0.35, 9.94, 12.97], [-2.58, 7.03, 13.35], [-2.8, 13.98, 13.36], [-2.47, 11.16, 14.53], [-0.89, 10.41, 14.54], [-3.12, 7.5, 14.93], [-3.43, 3.87, 15.1], [-4.99, 5.87, 15.34], [-0.99, 9.14, 15.8], [-1.86, 3.62, 15.82], [2.96, 8.42, 16.28], [1.78, 9.73, 16.62], [-1.32, 4.96, 16.76], [0.19, 9.05, 17.15], [-4.99, 7.37, 17.42], [-2.22, 7.64, 17.79], [-1.86, 5.96, 18.06], [-0.35, 10.04, 18.45], [-3.45, 5.28, 18.59], [-4.63, 6.58, 18.93], [0.19, 11.39, 19.39], [-2.48, 13.57, 19.4], [-0.42, 1.43, 19.87], [-1.97, 3.44, 20.1], [-4.09, 7.5, 20.28], [-2.58, 12.3, 20.66], [-1.0, 11.55, 20.67], [-0.67, 8.73, 21.84], [0.91, 7.97, 21.85], [-1.32, 5.07, 22.24], [2.1, 9.14, 22.41], [-3.18, 3.44, 22.65], [-4.71, 6.71, 23.12], [-1.86, 8.89, 23.12], [-2.56, 13.69, 23.58], [-1.91, 7.29, 23.91], [-1.37, 10.23, 24.07], [-3.5, 6.64, 24.43], [-3.13, 4.96, 24.66], [-2.19, 12.87, 25.06], [-1.88, 11.2, 25.4], [-3.96, 7.66, 25.73], [-1.59, 2.95, 26.06], [-2.82, 4.23, 26.19], [2.04, 9.01, 26.79], [-0.61, 11.11, 26.65], [-6.11, 6.69, 26.99], [-1.86, 8.78, 27.57], [-2.51, 5.39, 27.48], [-0.72, 10.05, 28.09], [0.81, 9.1, 28.07], [-6.18, 7.18, 40.77], [-4.35, 11.0, 40.7], [-3.8, 6.98, 40.86], [-2.51, 12.45, 40.14], [1.95, 4.76, 39.21], [-5.48, 7.71, 38.61], [-3.61, 13.91, 38.29], [-3.12, 7.47, 38.26], [1.83, 4.75, 36.75], [-4.98, 6.05, 36.68], [-3.07, 12.24, 36.51], [-3.14, 7.5, 35.86], [-5.97, 7.53, 35.06], [2.61, 5.34, 34.39], [-4.11, 8.99, 34.25], [-2.31, 12.86, 34.19], [-5.96, 7.61, 32.7], [-4.08, 11.38, 32.6], [-3.6, 7.33, 32.25], [-2.21, 12.84, 31.67], [2.35, 5.23, 30.85], [-4.9, 8.24, 29.65], [-3.12, 14.44, 30.21], [-2.65, 7.66, 30.15], [-1.29, 2.04, 40.77], [0.54, 5.86, 40.7], [-6.25, 9.55, 40.86], [2.38, 7.31, 40.14], [-0.5, 7.33, 39.21], [-0.59, 2.57, 38.61], [1.28, 8.77, 38.29], [-5.56, 10.04, 38.26], [-0.62, 7.32, 36.75], [-0.09, 0.91, 36.68], [1.82, 7.1, 36.51], [-5.58, 10.06, 35.86], [-1.08, 2.4, 35.06], [0.18, 7.9, 34.4], [0.79, 3.82, 34.21], [2.6, 7.7, 34.16], [-1.1, 2.43, 32.62], [0.78, 6.23, 32.57], [-6.0, 9.93, 32.35], [2.61, 7.72, 31.64], [-0.24, 7.77, 30.96], [-0.38, 3.2, 30.25], [1.53, 9.28, 30.22], [-5.32, 10.62, 30.2], [-3.73, 4.61, 40.77], [-1.91, 8.43, 40.7], [-1.36, 4.42, 40.86], [-0.07, 9.88, 40.14], [-2.94, 9.9, 39.21], [-3.03, 5.14, 38.61], [-1.16, 11.34, 38.29], [-0.67, 4.9, 38.26], [-3.06, 9.89, 36.75], [-2.53, 3.48, 36.68], [-0.63, 9.67, 36.51], [-0.69, 4.93, 35.86], [-3.53, 4.96, 35.06], [-2.27, 10.49, 34.4], [-1.66, 6.42, 34.23], [0.16, 10.25, 34.16], [-3.59, 5.01, 32.68], [-1.78, 8.89, 32.55], [-1.19, 4.8, 32.38], [0.05, 10.37, 31.71], [-2.79, 10.27, 30.66], [-2.86, 5.41, 29.11], [-0.87, 11.67, 30.03], [-0.76, 5.53, 30.21]], "largest_force_eV_per_A": 0.072}, "run_times": ["structure search with the learned potential PET-MAD and D3 (216 atoms): 583 s on 16 vCPUs (AMD EPYC).", "r²SCAN+rVV10 potentials and edges of a bulk crystal in our DFT code (24 atoms): 6 s on 16 vCPUs (AMD EPYC).", "HSE06 band edges of a bulk crystal in our DFT code (24 atoms): 15 s on 16 vCPUs (AMD EPYC).", "r²SCAN+rVV10 relaxation of a slab in our DFT code, 3 runs (72 to 216 atoms): 89 to 465 s each on 16 vCPUs (AMD EPYC).", "r²SCAN+rVV10 single point of a slab in our DFT code, 3 runs (72 to 216 atoms): 110 to 409 s each on 16 vCPUs (AMD EPYC)."]}